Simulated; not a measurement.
{"material": "R-3m RbYS₂(10-14) on P2₁/c La₂SiO₅(010)", "family": "junctions of semiconductors and insulators", "design": {"substrate": "La2SiO5", "film": "RbYS2", "fit": 1}, "method": "One abrupt interface between two stoichiometric slabs in vacuum, at 0 K, with the film strained to the substrate. Indices are on the axes of each space group's standard setting. Each crystal was relaxed beforehand in r²SCAN+rVV10 in VASP. The learned potential PET-MAD ranked its faces and endings, and with D3 chose the arrangement, and but for magnetic metals and some other magnets set the film's thinning and inner displacements and each slab's far face, which DFT holds as they are. r²SCAN+rVV10 in our DFT code (PAW, 480 eV, dipole correction) relaxed up to 6 Å on each side of the interface, and the same atoms of each slab alone, for up to three pairs of endings. The values are those of the pair with the highest work of separation less the cost of its two cuts, which is the potential's less what the bare slabs gain in DFT. Band edges are those of the unstrained bulk crystals in HSE06, plus any spin–orbit shift from r²SCAN in VASP, lined up by the atoms' potentials in each slab's middle, and followed to the interface along any field there.", "check_against_measurements": {"summary": "The valence offsets were compared with published measurements on 103 pairs, whatever face was measured, and the conduction offsets on 40, many of them derived from measured gaps. They were 0.91 and 0.93 eV off (root mean square). Half of the valence offsets were within 0.38 eV, but 19 missed by over 1 eV, and the worst by 3.9 eV. Sorted afterwards, those with a face that is said to be made neutral by a partly filled plane, or with a warning of a field, did no better than predicting no change, and those with a gap of over 6 eV were about 1.2 eV off. The work and the dipole are unchecked. About a fifth of the library was added after this comparison: most of its magnets, ordered alloys and semimetals, every crystal of over 24 atoms, and those with Pr, Nd or a noble gas.", "properties": {"valence offset": {"bar": "missed, with a mean error in a change of 0.92 eV, against a bar of 0.35 and 1.76 for predicting no change", "least_change_taken_as_resolved": "0.95 eV"}, "conduction offset": {"bar": "missed, with a mean error in a change of 0.70 eV, against a bar of 0.35 and 1.42 for predicting no change", "least_change_taken_as_resolved": "0.95 eV"}}}, "known_limit": "Our DFT code often warns that a k-mesh, which is shifted off Γ, lacks the crystal's symmetry. For 107 bulk crystals with that warning, the HSE06 gaps were within 0.1 eV of VASP's. Its effect on the slabs is untested.", "warnings": ["Only those faces of La₂SiO₅ that have small cells were tried, so it may have one of lower energy.", "Nothing tests how far the two crystals would react in time, or whether this interface could be grown. Other faces, endings or oxygen contents can give very different values."], "substrate": {"formula": "La2SiO5", "space_group": "P2_1/c", "lattice_lengths_A": [9.279, 7.502, 7.012], "face": "(010)", "cells_in_the_ending": 1, "outer_planes_before_relaxing": "O, La₂O₂ at 0.8 Å, SiO at 1.3 Å, O at 1.6 Å", "on_the_relaxed_bare_face": "each element's outermost atom lies at a depth of 0.0 Å for O, 0.9 Å for La and 1.2 Å for Si", "hse06_gap_eV": 6.24, "r2scan_rvv10_gap_without_spin_orbit_coupling_eV": 5.07, "spin_orbit_coupling_included": true, "bare_ionisation_energy_eV": 6.88, "bare_electron_affinity_eV": 0.64}, "film": {"formula": "RbYS2", "space_group": "R-3m", "lattice_lengths_A": [4.047, 4.047, 22.85], "face": "(10-14)", "cells_in_the_ending": 1, "outer_planes_before_relaxing": "RbYS, S at 0.4 Å, RbYS at 3.1 Å", "on_the_relaxed_bare_face": "each element's outermost atom lies at a depth of 0.0 Å for Rb, 0.1 Å for S and 0.5 Å for Y", "note": "The lattice lengths are the unstrained crystal's, and the bare levels the strained film's.", "hse06_gap_eV": 3.22, "r2scan_rvv10_gap_without_spin_orbit_coupling_eV": 2.65, "spin_orbit_coupling_included": true, "bare_ionisation_energy_eV": 5.25, "bare_electron_affinity_eV": 2.03}, "fit": "5 cells of RbYS₂(10-14) on 3 of La₂SiO₅(010), with [12-3-1] along [101], in 185.0 Å² and 380 atoms; the film is strained by +4.1% and −1.7% in the plane and −0.1% along its normal", "values": {"valence_offset_eV": 1.8, "conduction_offset_eV": -1.22, "work_of_separation_J_per_m2": 0.75, "shortest_distance_across_A": 2.17, "interface_dipole_eV": 0.17, "alignment": "straddling (type I), with the lower conduction edge in RbYS₂ and the higher valence edge in RbYS₂"}, "standard_errors": {}, "definitions": {"valence_offset_eV": "The film's valence edge less the substrate's.", "conduction_offset_eV": "The film's conduction edge less the substrate's.", "work_of_separation_J_per_m2": "The energy to part the interface into two relaxed slabs, with the film still strained.", "shortest_distance_across_A": "The shortest distance between an atom of the substrate and one of the film.", "interface_dipole_eV": "How far joining raises the film's levels against the substrate's, from where a common vacuum level puts them."}, "search": ["the learned potential PET-MAD, with D3's dispersion, relaxed 32 placings, and has a work of separation of 0.79 J/m² for this one", "La₂SiO₅ ends, before relaxing and in one cell of its face, in O, La₂O₂ at 0.8 Å, SiO at 1.3 Å, O at 1.6 Å", "RbYS₂ ends, before relaxing and in one cell of its face, in RbYS, S at 0.4 Å, RbYS at 3.1 Å"], "other_endings": [], "bonding": "shortest distance across 2.17 Å (Y–O, the film's atom first); contacts within 1.17 times their covalent radii and 0.7 Å of both atoms' shortest: Y–O 1.6 per nm² at 2.17–2.21 Å, S–La 3.2 per nm² at 2.90–3.51 Å, Rb–O 3.2 per nm² at 2.94–3.21 Å, Rb–La 1.1 per nm² at 3.35–3.49 Å", "structure": {"cell_A": [[4.05, 8.794, 0.0], [-16.985, 8.794, 0.0], [0.0, 0.0, 51.84]], "symbols": "O La O O La Si O O O O Si La O O La O O La O O La Si O O O O Si La O O La O O La O O La Si O O O O Si La O O La O O La O O La Si O O O O Si La O O La O O La O O La Si O O O O Si La O O La O O La O O La Si O O O O Si La O O La O O La O O La Si O O O O Si La O O La O O La O O La Si O O O O Si La O O La O O La O O La Si O O O O Si La O O La O O La O O La Si O O O O Si La O O La O O La O O La Si O O O O Si La O O La O O La O O La Si O O O O Si La O O La O O La O O La Si O O O O Si La O O La O O La O O La Si O O O O Si La O O La O O La O O La Si O O O O Si La O O La O S Rb Y S S Rb Y S S Rb Y S S Rb Y S S Rb Y S S Rb Y S S Rb Y S S Rb Y S S Rb Y S S Rb Y S S Rb Y S S Rb Y S S Rb Y S S Rb Y S S Rb Y S S Rb Y S S Rb Y S S Rb Y S S Rb Y S S Rb Y S S Rb Y S S Rb Y S S Rb Y S S Rb Y S S Rb Y S S Rb Y S S Rb Y S S Rb Y S S Rb Y S S Rb Y S S Rb Y S S Rb Y S S Rb Y S S Rb Y S S Rb Y S", "substrate_atoms": 240, "positions_from_the_learned_potential_A": [[-10.25, 12.53, 6.55], [-9.06, 14.27, 7.6], [-3.14, 9.87, 7.34], [-13.0, 7.81, 7.35], [-15.13, 8.63, 7.39], [-10.35, 11.44, 7.7], [-11.22, 15.09, 7.78], [-6.71, 14.22, 8.13], [-9.17, 11.93, 8.76], [-4.68, 11.42, 8.7], [-9.47, 6.11, 8.85], [-4.81, 8.94, 9.03], [-7.18, 9.73, 9.15], [-12.64, 16.5, 9.26], [-6.88, 12.19, 9.54], [-9.12, 5.21, 10.15], [-8.64, 14.05, 10.19], [-10.45, 12.19, 10.91], [-13.08, 7.77, 11.05], [-3.63, 9.79, 11.07], [-8.4, 8.87, 11.09], [-8.85, 15.0, 11.47], [-8.26, 11.36, 11.52], [-5.78, 11.99, 11.79], [-10.1, 14.38, 12.33], [-11.68, 6.22, 12.58], [-7.06, 11.42, 12.63], [-11.58, 8.69, 12.98], [-12.28, 16.59, 12.99], [-6.86, 9.84, 13.04], [-9.48, 5.37, 13.2], [-7.3, 12.38, 13.9], [-10.8, 12.38, 13.94], [-8.93, 14.17, 14.64], [-3.36, 9.84, 14.8], [-12.82, 7.8, 14.85], [-15.08, 8.69, 14.86], [-10.56, 11.42, 15.21], [-11.13, 15.01, 15.27], [-10.65, 5.59, 15.52], [-9.3, 12.0, 16.08], [-4.77, 11.37, 16.33], [-9.38, 6.17, 16.38], [-4.86, 8.9, 16.73], [-7.13, 9.79, 16.74], [-12.54, 16.54, 16.79], [-6.96, 12.22, 16.95], [-9.14, 5.21, 17.65], [-8.6, 14.01, 17.69], [-10.47, 12.22, 18.39], [-13.09, 7.74, 18.55], [-3.62, 9.79, 18.6], [-8.37, 8.9, 18.61], [-8.84, 14.96, 18.96], [-8.27, 11.37, 19.02], [-5.79, 12.0, 19.27], [-10.1, 14.36, 19.82], [-11.69, 6.23, 20.08], [-7.06, 11.42, 20.12], [-11.57, 8.73, 20.52], [-12.27, 16.58, 20.53], [-6.86, 9.87, 20.56], [-9.51, 5.44, 20.69], [-7.29, 12.41, 21.37], [-10.91, 12.47, 21.71], [-9.03, 14.17, 22.11], [-3.27, 10.08, 22.26], [-12.85, 7.8, 22.39], [-15.16, 8.71, 22.54], [-10.44, 11.47, 22.9], [-11.22, 15.01, 22.98], [-10.73, 5.76, 22.94], [-9.06, 12.08, 23.52], [-4.34, 10.95, 24.47], [-9.43, 6.33, 23.78], [-4.91, 8.62, 24.44], [-6.87, 9.92, 24.1], [-12.83, 16.64, 24.13], [-6.5, 12.13, 23.88], [-9.25, 5.27, 24.98], [-0.28, 3.74, 6.55], [0.92, 5.48, 7.6], [-10.16, 9.87, 7.34], [1.03, 7.81, 7.35], [-1.1, 8.63, 7.39], [-0.38, 2.65, 7.7], [-1.25, 6.3, 7.78], [-13.72, 14.22, 8.13], [0.81, 3.13, 8.76], [-11.69, 11.42, 8.7], [-12.43, 14.9, 8.85], [-11.83, 8.94, 9.03], [-14.19, 9.73, 9.15], [-2.66, 7.7, 9.26], [-13.89, 12.19, 9.54], [-12.08, 14.01, 10.15], [1.33, 5.25, 10.19], [-0.47, 3.4, 10.91], [0.95, 7.77, 11.05], [-10.64, 9.79, 11.07], [-15.41, 8.87, 11.09], [1.12, 6.2, 11.47], [-15.27, 11.36, 11.52], [-12.79, 11.99, 11.79], [-0.13, 5.59, 12.33], [2.35, 6.22, 12.58], [-14.07, 11.42, 12.63], [2.44, 8.69, 12.98], [-2.3, 7.8, 12.99], [-13.87, 9.84, 13.04], [-12.44, 14.17, 13.2], [-14.31, 12.38, 13.9], [-0.83, 3.58, 13.94], [1.04, 5.37, 14.64], [-10.37, 9.84, 14.8], [1.2, 7.8, 14.85], [-1.06, 8.69, 14.86], [-0.59, 2.63, 15.21], [-1.16, 6.22, 15.27], [-13.61, 14.38, 15.52], [0.67, 3.2, 16.08], [-11.78, 11.37, 16.33], [-12.34, 14.96, 16.38], [-11.87, 8.9, 16.73], [-14.14, 9.79, 16.74], [-2.57, 7.74, 16.79], [-13.98, 12.22, 16.95], [-12.11, 14.01, 17.65], [1.37, 5.21, 17.69], [-0.5, 3.42, 18.39], [0.94, 7.74, 18.55], [-10.63, 9.79, 18.6], [-15.38, 8.9, 18.61], [1.13, 6.17, 18.96], [-15.28, 11.37, 19.02], [-12.8, 12.0, 19.27], [-0.14, 5.56, 19.8], [2.32, 6.21, 20.08], [-14.06, 11.39, 20.12], [2.47, 8.73, 20.53], [-2.36, 7.86, 20.47], [-13.88, 9.82, 20.54], [-12.46, 14.19, 20.69], [-14.27, 12.33, 21.41], [-1.08, 3.7, 21.77], [0.91, 5.4, 22.06], [-10.3, 9.93, 22.3], [1.17, 7.83, 22.37], [-1.14, 8.86, 22.41], [-0.52, 2.67, 22.9], [-1.24, 6.38, 22.54], [-13.75, 14.47, 22.8], [0.85, 3.32, 23.47], [-11.57, 11.23, 24.07], [-12.62, 15.07, 23.84], [-11.86, 8.8, 24.19], [-13.97, 9.83, 24.23], [-2.67, 7.87, 24.03], [-13.83, 12.09, 23.99], [-12.86, 14.09, 25.11], [-3.24, 12.53, 6.55], [-6.09, 5.48, 7.6], [-0.18, 1.08, 7.34], [-5.99, 7.81, 7.35], [-8.11, 8.63, 7.39], [-3.34, 11.44, 7.7], [-8.26, 6.3, 7.78], [-3.75, 5.42, 8.13], [-2.16, 11.93, 8.76], [-1.72, 2.62, 8.7], [-2.46, 6.11, 8.85], [2.2, 8.94, 9.03], [-0.17, 9.73, 9.15], [-9.67, 7.7, 9.26], [-3.92, 3.39, 9.54], [-2.1, 5.21, 10.15], [-5.68, 5.25, 10.19], [-3.44, 12.19, 10.91], [-6.06, 7.77, 11.05], [-0.67, 1.0, 11.07], [-1.39, 8.87, 11.09], [-5.89, 6.2, 11.47], [-1.24, 11.36, 11.52], [-2.82, 3.19, 11.79], [-7.14, 5.59, 12.33], [-4.66, 6.22, 12.58], [-4.1, 2.63, 12.63], [-4.57, 8.69, 12.98], [-9.31, 7.8, 12.99], [0.15, 9.84, 13.04], [-2.47, 5.37, 13.2], [-4.34, 3.58, 13.9], [-3.79, 12.38, 13.94], [-5.97, 5.37, 14.64], [-0.39, 1.05, 14.8], [-5.81, 7.8, 14.85], [-8.07, 8.69, 14.86], [-3.55, 11.42, 15.21], [-8.17, 6.22, 15.27], [-3.64, 5.59, 15.52], [-2.29, 12.0, 16.08], [-1.8, 2.58, 16.33], [-2.37, 6.17, 16.38], [2.15, 8.9, 16.73], [-0.12, 9.79, 16.74], [-9.58, 7.74, 16.79], [-4.0, 3.42, 16.95], [-2.13, 5.21, 17.65], [-5.64, 5.21, 17.69], [-3.46, 12.22, 18.39], [-6.07, 7.74, 18.55], [-0.66, 0.99, 18.6], [-1.36, 8.9, 18.61], [-5.88, 6.17, 18.96], [-1.26, 11.37, 19.02], [-2.83, 3.2, 19.27], [-7.12, 5.5, 19.85], [-4.7, 6.24, 20.1], [-4.09, 2.63, 20.13], [-4.54, 8.78, 20.57], [-9.33, 7.81, 20.48], [0.17, 9.86, 20.53], [-2.5, 5.43, 20.64], [-4.32, 3.61, 21.38], [-4.43, 12.45, 22.29], [-6.01, 5.4, 22.14], [-0.34, 1.17, 22.25], [-5.72, 7.77, 22.46], [-8.07, 8.79, 22.47], [-3.48, 11.44, 23.16], [-8.19, 6.35, 22.7], [-3.68, 5.59, 23.14], [-6.13, 3.4, 23.55], [-1.56, 2.39, 24.14], [-2.34, 6.32, 23.76], [2.0, 8.79, 24.23], [-0.03, 9.98, 24.18], [-9.61, 7.88, 24.17], [-3.68, 3.38, 24.24], [-1.75, 5.4, 24.94], [-2.94, 1.96, 45.25], [-5.12, 8.09, 45.29], [-5.05, 3.63, 44.82], [-2.96, 5.51, 44.82], [-5.06, 3.72, 42.2], [-3.04, 9.91, 42.08], [-2.97, 5.6, 42.08], [-5.09, 7.39, 41.85], [-2.97, 5.51, 39.31], [-5.01, 2.94, 39.08], [-5.09, 7.34, 39.08], [-3.0, 9.17, 38.85], [-5.1, 7.31, 36.33], [-2.94, 4.75, 36.1], [-3.02, 9.14, 36.1], [-0.93, 10.98, 35.86], [-3.03, 9.11, 33.34], [-5.07, 6.55, 33.11], [-0.95, 10.95, 33.11], [-2.91, 3.99, 32.88], [-0.96, 10.88, 30.35], [-2.96, 8.3, 30.19], [-2.9, 3.86, 30.12], [-5.04, 5.75, 30.08], [-3.12, 3.8, 27.31], [-0.55, 1.48, 27.04], [-0.98, 5.72, 26.96], [-3.18, 7.56, 27.07], [-3.09, 10.75, 45.25], [-9.33, 8.09, 45.29], [-5.21, 12.42, 44.82], [-7.17, 5.51, 44.82], [-5.21, 12.51, 42.2], [-7.25, 9.91, 42.08], [-7.18, 5.6, 42.08], [-9.29, 7.39, 41.85], [-7.17, 5.51, 39.31], [-5.17, 11.74, 39.08], [-9.3, 7.34, 39.08], [-7.21, 9.17, 38.85], [-9.31, 7.31, 36.33], [-7.15, 4.75, 36.1], [-7.22, 9.14, 36.1], [-5.14, 10.98, 35.86], [-7.24, 9.11, 33.34], [-9.28, 6.55, 33.11], [-5.15, 10.95, 33.11], [-7.12, 3.99, 32.88], [-5.16, 10.89, 30.39], [-7.23, 8.37, 30.05], [-7.15, 3.92, 30.16], [-9.24, 5.78, 29.88], [-7.1, 3.96, 27.46], [-1.18, 10.03, 26.88], [-5.1, 5.78, 27.5], [-6.96, 7.54, 26.68], [-7.3, 10.75, 45.25], [-13.54, 8.09, 45.29], [-9.41, 12.42, 44.82], [-7.33, 14.31, 44.82], [-9.42, 12.51, 42.2], [-11.45, 9.91, 42.08], [-7.33, 14.39, 42.08], [-13.5, 7.39, 41.85], [-7.33, 14.3, 39.31], [-9.37, 11.74, 39.08], [-13.5, 7.34, 39.08], [-11.42, 9.17, 38.85], [-13.52, 7.31, 36.33], [-7.3, 13.54, 36.1], [-11.43, 9.14, 36.1], [-9.35, 10.98, 35.86], [-11.44, 9.11, 33.34], [-9.44, 15.35, 33.11], [-9.36, 10.95, 33.11], [-7.28, 12.78, 32.88], [-9.33, 10.9, 30.36], [-11.36, 8.39, 30.06], [-7.26, 12.72, 30.12], [-9.35, 14.56, 30.01], [-7.28, 12.75, 27.28], [-5.12, 10.36, 27.31], [-9.17, 5.8, 27.08], [-11.46, 7.58, 26.86], [-11.51, 10.75, 45.25], [3.29, 8.09, 45.29], [-13.62, 12.42, 44.82], [-11.53, 14.31, 44.82], [-13.63, 12.51, 42.2], [-15.66, 9.91, 42.08], [-11.54, 14.39, 42.08], [3.33, 7.39, 41.85], [-11.54, 14.3, 39.31], [-13.58, 11.74, 39.08], [3.33, 7.34, 39.08], [-15.62, 9.17, 38.85], [3.31, 7.31, 36.33], [-11.51, 13.54, 36.1], [-15.64, 9.14, 36.1], [-13.55, 10.98, 35.86], [-15.65, 9.11, 33.34], [-13.65, 15.35, 33.11], [-13.57, 10.95, 33.11], [-11.48, 12.78, 32.88], [-13.59, 10.9, 30.38], [-15.62, 8.31, 30.23], [-11.48, 12.69, 30.15], [-13.61, 14.55, 29.94], [-11.39, 12.64, 27.49], [-9.16, 10.25, 26.32], [-9.45, 14.57, 27.4], [-11.4, 16.35, 27.14], [-15.71, 10.75, 45.25], [-0.91, 8.09, 45.29], [-0.84, 3.63, 44.82], [1.24, 5.51, 44.82], [-0.85, 3.72, 42.2], [1.17, 9.91, 42.08], [1.24, 5.6, 42.08], [-0.88, 7.39, 41.85], [1.24, 5.51, 39.31], [-0.8, 2.94, 39.08], [-0.88, 7.34, 39.08], [1.2, 9.17, 38.85], [-0.89, 7.31, 36.33], [1.27, 4.75, 36.1], [1.19, 9.14, 36.1], [-0.78, 2.18, 35.86], [1.18, 9.11, 33.34], [-0.87, 6.55, 33.11], [-0.79, 2.15, 33.11], [1.3, 3.99, 32.88], [-0.79, 2.09, 30.32], [1.19, 8.33, 29.99], [1.3, 3.96, 30.06], [-0.87, 5.71, 29.77], [1.37, 3.98, 27.24], [-13.57, 10.15, 27.25], [-13.41, 14.56, 27.19], [1.24, 7.5, 26.71]], "relaxed_positions_A": [[-10.25, 12.53, 6.55], [-9.06, 14.27, 7.6], [-3.14, 9.87, 7.34], [-13.0, 7.81, 7.35], [-15.13, 8.63, 7.39], [-10.35, 11.44, 7.7], [-11.22, 15.09, 7.78], [-6.71, 14.22, 8.13], [-9.17, 11.93, 8.76], [-4.68, 11.42, 8.7], [-9.47, 6.11, 8.85], [-4.81, 8.94, 9.03], [-7.18, 9.73, 9.15], [-12.64, 16.5, 9.26], [-6.88, 12.19, 9.54], [-9.12, 5.21, 10.15], [-8.64, 14.05, 10.19], [-10.45, 12.19, 10.91], [-13.08, 7.77, 11.05], [-3.63, 9.79, 11.07], [-8.4, 8.87, 11.09], [-8.85, 15.0, 11.47], [-8.26, 11.36, 11.52], [-5.78, 11.99, 11.79], [-10.1, 14.38, 12.33], [-11.68, 6.22, 12.58], [-7.06, 11.42, 12.63], [-11.58, 8.69, 12.98], [-12.28, 16.59, 12.99], [-6.86, 9.84, 13.04], [-9.48, 5.37, 13.2], [-7.3, 12.38, 13.9], [-10.8, 12.38, 13.94], [-8.93, 14.17, 14.64], [-3.36, 9.84, 14.8], [-12.82, 7.8, 14.85], [-15.08, 8.69, 14.86], [-10.56, 11.42, 15.21], [-11.13, 15.01, 15.27], [-10.65, 5.59, 15.52], [-9.3, 12.0, 16.08], [-4.77, 11.37, 16.33], [-9.38, 6.17, 16.38], [-4.86, 8.9, 16.73], [-7.13, 9.79, 16.74], [-12.54, 16.54, 16.79], [-6.96, 12.22, 16.95], [-9.14, 5.21, 17.65], [-8.6, 14.01, 17.69], [-10.47, 12.22, 18.39], [-13.09, 7.74, 18.55], [-3.62, 9.79, 18.6], [-8.37, 8.9, 18.61], [-8.84, 14.96, 18.96], [-8.27, 11.37, 19.02], [-5.79, 12.0, 19.27], [-10.1, 14.35, 19.82], [-11.69, 6.23, 20.09], [-7.06, 11.42, 20.13], [-11.57, 8.72, 20.52], [-12.27, 16.59, 20.52], [-6.85, 9.86, 20.56], [-9.51, 5.43, 20.71], [-7.28, 12.4, 21.38], [-10.91, 12.47, 21.68], [-9.03, 14.17, 22.1], [-3.27, 10.09, 22.24], [-12.85, 7.8, 22.41], [-15.16, 8.71, 22.55], [-10.44, 11.48, 22.89], [-11.21, 15.0, 22.99], [-10.74, 5.75, 22.94], [-9.06, 12.11, 23.53], [-4.34, 10.96, 24.46], [-9.44, 6.33, 23.79], [-4.91, 8.63, 24.45], [-6.88, 9.92, 24.1], [-12.83, 16.64, 24.13], [-6.5, 12.13, 23.9], [-9.26, 5.27, 24.99], [-0.28, 3.74, 6.55], [0.92, 5.48, 7.6], [-10.16, 9.87, 7.34], [1.03, 7.81, 7.35], [-1.1, 8.63, 7.39], [-0.38, 2.65, 7.7], [-1.25, 6.3, 7.78], [-13.72, 14.22, 8.13], [0.81, 3.13, 8.76], [-11.69, 11.42, 8.7], [-12.43, 14.9, 8.85], [-11.83, 8.94, 9.03], [-14.19, 9.73, 9.15], [-2.66, 7.7, 9.26], [-13.89, 12.19, 9.54], [-12.08, 14.01, 10.15], [1.33, 5.25, 10.19], [-0.47, 3.4, 10.91], [0.95, 7.77, 11.05], [-10.64, 9.79, 11.07], [-15.41, 8.87, 11.09], [1.12, 6.2, 11.47], [-15.27, 11.36, 11.52], [-12.79, 11.99, 11.79], [-0.13, 5.59, 12.33], [2.35, 6.22, 12.58], [-14.07, 11.42, 12.63], [2.44, 8.69, 12.98], [-2.3, 7.8, 12.99], [-13.87, 9.84, 13.04], [-12.44, 14.17, 13.2], [-14.31, 12.38, 13.9], [-0.83, 3.58, 13.94], [1.04, 5.37, 14.64], [-10.37, 9.84, 14.8], [1.2, 7.8, 14.85], [-1.06, 8.69, 14.86], [-0.59, 2.63, 15.21], [-1.16, 6.22, 15.27], [-13.61, 14.38, 15.52], [0.67, 3.2, 16.08], [-11.78, 11.37, 16.33], [-12.34, 14.96, 16.38], [-11.87, 8.9, 16.73], [-14.14, 9.79, 16.74], [-2.57, 7.74, 16.79], [-13.98, 12.22, 16.95], [-12.11, 14.01, 17.65], [1.37, 5.21, 17.69], [-0.5, 3.42, 18.39], [0.94, 7.74, 18.55], [-10.63, 9.79, 18.6], [-15.38, 8.9, 18.61], [1.13, 6.17, 18.96], [-15.28, 11.37, 19.02], [-12.8, 12.0, 19.27], [-0.14, 5.54, 19.8], [2.32, 6.21, 20.09], [-14.06, 11.39, 20.13], [2.47, 8.72, 20.53], [-2.36, 7.86, 20.46], [-13.88, 9.82, 20.55], [-12.47, 14.18, 20.7], [-14.26, 12.33, 21.41], [-1.08, 3.7, 21.76], [0.91, 5.4, 22.06], [-10.29, 9.94, 22.3], [1.16, 7.83, 22.39], [-1.14, 8.86, 22.42], [-0.53, 2.68, 22.89], [-1.26, 6.38, 22.55], [-13.74, 14.47, 22.81], [0.85, 3.35, 23.46], [-11.57, 11.24, 24.05], [-12.62, 15.07, 23.85], [-11.85, 8.83, 24.2], [-13.97, 9.85, 24.21], [-2.67, 7.88, 24.04], [-13.83, 12.1, 23.99], [-12.86, 14.09, 25.12], [-3.24, 12.53, 6.55], [-6.09, 5.48, 7.6], [-0.18, 1.08, 7.34], [-5.99, 7.81, 7.35], [-8.11, 8.63, 7.39], [-3.34, 11.44, 7.7], [-8.26, 6.3, 7.78], [-3.75, 5.42, 8.13], [-2.16, 11.93, 8.76], [-1.72, 2.62, 8.7], [-2.46, 6.11, 8.85], [2.2, 8.94, 9.03], [-0.17, 9.73, 9.15], [-9.67, 7.7, 9.26], [-3.92, 3.39, 9.54], [-2.1, 5.21, 10.15], [-5.68, 5.25, 10.19], [-3.44, 12.19, 10.91], [-6.06, 7.77, 11.05], [-0.67, 1.0, 11.07], [-1.39, 8.87, 11.09], [-5.89, 6.2, 11.47], [-1.24, 11.36, 11.52], [-2.82, 3.19, 11.79], [-7.14, 5.59, 12.33], [-4.66, 6.22, 12.58], [-4.1, 2.63, 12.63], [-4.57, 8.69, 12.98], [-9.31, 7.8, 12.99], [0.15, 9.84, 13.04], [-2.47, 5.37, 13.2], [-4.34, 3.58, 13.9], [-3.79, 12.38, 13.94], [-5.97, 5.37, 14.64], [-0.39, 1.05, 14.8], [-5.81, 7.8, 14.85], [-8.07, 8.69, 14.86], [-3.55, 11.42, 15.21], [-8.17, 6.22, 15.27], [-3.64, 5.59, 15.52], [-2.29, 12.0, 16.08], [-1.8, 2.58, 16.33], [-2.37, 6.17, 16.38], [2.15, 8.9, 16.73], [-0.12, 9.79, 16.74], [-9.58, 7.74, 16.79], [-4.0, 3.42, 16.95], [-2.13, 5.21, 17.65], [-5.64, 5.21, 17.69], [-3.46, 12.22, 18.39], [-6.07, 7.74, 18.55], [-0.66, 0.99, 18.6], [-1.36, 8.9, 18.61], [-5.88, 6.17, 18.96], [-1.26, 11.37, 19.02], [-2.83, 3.2, 19.27], [-7.12, 5.48, 19.85], [-4.7, 6.25, 20.11], [-4.09, 2.63, 20.13], [-4.54, 8.77, 20.57], [-9.33, 7.82, 20.48], [0.17, 9.86, 20.54], [-2.51, 5.42, 20.65], [-4.31, 3.62, 21.39], [-4.42, 12.47, 22.27], [-6.02, 5.39, 22.14], [-0.34, 1.18, 22.24], [-5.73, 7.77, 22.47], [-8.07, 8.79, 22.48], [-3.48, 11.45, 23.15], [-8.2, 6.36, 22.71], [-3.71, 5.6, 23.17], [-6.13, 3.41, 23.55], [-1.55, 2.39, 24.14], [-2.35, 6.33, 23.78], [2.01, 8.81, 24.24], [-0.02, 9.98, 24.16], [-9.63, 7.88, 24.18], [-3.67, 3.38, 24.23], [-1.76, 5.4, 24.95], [-2.94, 1.94, 45.26], [-5.13, 8.08, 45.29], [-5.06, 3.62, 44.82], [-2.97, 5.5, 44.82], [-5.06, 3.71, 42.2], [-3.04, 9.9, 42.08], [-2.97, 5.58, 42.08], [-5.09, 7.38, 41.86], [-2.97, 5.49, 39.31], [-5.01, 2.93, 39.08], [-5.09, 7.33, 39.08], [-3.01, 9.16, 38.85], [-5.11, 7.3, 36.33], [-2.94, 4.74, 36.1], [-3.02, 9.13, 36.1], [-0.94, 10.97, 35.87], [-3.04, 9.1, 33.35], [-5.08, 6.54, 33.11], [-0.95, 10.94, 33.11], [-2.92, 3.98, 32.88], [-0.97, 10.87, 30.35], [-2.96, 8.3, 30.19], [-2.91, 3.85, 30.14], [-5.04, 5.74, 30.08], [-3.13, 3.78, 27.3], [-0.54, 1.47, 27.04], [-0.98, 5.7, 26.96], [-3.2, 7.53, 27.06], [-3.1, 10.74, 45.26], [-9.33, 8.08, 45.29], [-5.21, 12.41, 44.82], [-7.18, 5.5, 44.82], [-5.22, 12.5, 42.2], [-7.25, 9.9, 42.08], [-7.18, 5.58, 42.08], [-9.3, 7.38, 41.86], [-7.18, 5.49, 39.31], [-5.17, 11.73, 39.08], [-9.3, 7.33, 39.08], [-7.22, 9.16, 38.85], [-9.31, 7.3, 36.33], [-7.15, 4.74, 36.1], [-7.23, 9.13, 36.1], [-5.14, 10.97, 35.87], [-7.24, 9.1, 33.35], [-9.29, 6.54, 33.11], [-5.16, 10.94, 33.11], [-7.12, 3.98, 32.88], [-5.17, 10.88, 30.39], [-7.24, 8.37, 30.05], [-7.15, 3.91, 30.17], [-9.25, 5.77, 29.89], [-7.1, 3.95, 27.46], [-1.19, 10.01, 26.86], [-5.1, 5.76, 27.51], [-6.95, 7.52, 26.65], [-7.3, 10.74, 45.26], [-13.54, 8.08, 45.29], [-9.42, 12.41, 44.82], [-7.33, 14.3, 44.82], [-9.43, 12.5, 42.2], [-11.46, 9.9, 42.08], [-7.34, 14.38, 42.08], [-13.51, 7.38, 41.86], [-7.34, 14.29, 39.31], [-9.38, 11.73, 39.08], [-13.51, 7.33, 39.08], [-11.42, 9.16, 38.85], [-13.52, 7.3, 36.33], [-7.31, 13.53, 36.1], [-11.44, 9.13, 36.1], [-9.35, 10.97, 35.87], [-11.45, 9.1, 33.35], [-9.44, 15.33, 33.11], [-9.37, 10.94, 33.11], [-7.28, 12.77, 32.88], [-9.33, 10.89, 30.36], [-11.37, 8.38, 30.07], [-7.27, 12.71, 30.13], [-9.35, 14.55, 30.02], [-7.28, 12.74, 27.27], [-5.12, 10.36, 27.31], [-9.17, 5.79, 27.09], [-11.47, 7.56, 26.85], [-11.51, 10.74, 45.26], [3.29, 8.08, 45.29], [-13.63, 12.41, 44.82], [-11.54, 14.3, 44.82], [-13.63, 12.5, 42.2], [-15.67, 9.9, 42.08], [-11.55, 14.38, 42.08], [3.32, 7.38, 41.86], [-11.54, 14.29, 39.31], [-13.59, 11.73, 39.08], [3.32, 7.33, 39.08], [-15.63, 9.16, 38.85], [3.31, 7.3, 36.33], [-11.52, 13.53, 36.1], [-15.64, 9.13, 36.1], [-13.56, 10.97, 35.87], [-15.66, 9.1, 33.35], [-13.65, 15.33, 33.11], [-13.57, 10.94, 33.11], [-11.49, 12.77, 32.88], [-13.6, 10.89, 30.38], [-15.63, 8.31, 30.24], [-11.49, 12.68, 30.16], [-13.61, 14.54, 29.95], [-11.38, 12.63, 27.49], [-9.15, 10.23, 26.32], [-9.45, 14.56, 27.42], [-11.4, 16.34, 27.15], [-15.72, 10.74, 45.26], [-0.92, 8.08, 45.29], [-0.85, 3.62, 44.82], [1.24, 5.5, 44.82], [-0.85, 3.71, 42.2], [1.16, 9.9, 42.08], [1.23, 5.58, 42.08], [-0.88, 7.38, 41.86], [1.24, 5.49, 39.31], [-0.81, 2.93, 39.08], [-0.89, 7.33, 39.08], [1.2, 9.16, 38.85], [-0.9, 7.3, 36.33], [1.26, 4.74, 36.1], [1.18, 9.13, 36.1], [-0.78, 2.17, 35.87], [1.17, 9.1, 33.35], [-0.87, 6.54, 33.11], [-0.79, 2.14, 33.11], [1.29, 3.98, 32.88], [-0.79, 2.08, 30.32], [1.18, 8.32, 29.99], [1.3, 3.95, 30.07], [-0.88, 5.7, 29.77], [1.38, 3.96, 27.24], [-13.57, 10.14, 27.26], [-13.42, 14.56, 27.2], [1.24, 7.48, 26.7]], "largest_force_eV_per_A": 0.059}, "run_times": ["structure search with the learned potential PET-MAD and D3 (380 atoms): 1,592 s on 16 vCPUs (AMD EPYC).", "r²SCAN+rVV10 potentials and edges of a bulk crystal in our DFT code, 2 runs (4 to 32 atoms): 6 to 19 s each on 16 vCPUs (Intel Xeon).", "HSE06 band edges of a bulk crystal in our DFT code (32 atoms): 12 s on 60 vCPUs (AMD EPYC).", "HSE06 band edges of a bulk crystal in our DFT code (4 atoms): 7 s on 16 vCPUs (AMD EPYC).", "r²SCAN+rVV10 relaxation of a slab in our DFT code (380 atoms): 1,230 s on 60 vCPUs (Intel Xeon).", "r²SCAN+rVV10 single point of a slab in our DFT code (380 atoms): 331 s on 60 vCPUs (Intel Xeon).", "r²SCAN+rVV10 relaxation of a slab in our DFT code, 2 runs (140 to 240 atoms): 413 to 676 s each on 16 vCPUs (Intel Xeon).", "r²SCAN+rVV10 single point of a slab in our DFT code, 2 runs (140 to 240 atoms): 177 to 335 s each on 16 vCPUs (Intel Xeon)."]}